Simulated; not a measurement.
{"material": "amorphous Si₅₁Al₄₉ oxynitride with 34% N", "family": "silicate, aluminate and oxynitride glasses", "design": {"Al": 49, "Mg": 0, "Sr": 0, "La": 0, "Y": 0, "Sc": 0, "Ta": 0, "Ti": 0, "nitrogen": 34}, "nominal_atomic_percent": {"Si": 20.4, "Al": 19.6, "O": 39.6, "N": 20.4}, "method": "One small cell of this glass, which a learned potential quenched from the melt. r²SCAN in the DFT code relaxed the atoms without spin, in a cell whose volume the potential had set, and HSE06 was run on the result. A gap lies between a cell's highest filled and lowest empty levels at Γ, so tail and defect states count. The formation energy is from the elements' crystals and O₂ and N₂ molecules, with no correction. The quench is many orders of magnitude faster than any real melt's, and the glass has no hydrogen or pores, so a deposited film may be denser or lighter. This composition may crystallise, unmix or lose nitrogen when it is really melted.", "check_against_measurements": "None of these values has been checked against measurements.", "atoms_in_the_cell": {"Al": 15, "N": 17, "O": 31, "Si": 17}, "shows_crystalline_order": false, "formation_energy_ev_per_atom": -2.275, "r2scan_gap_ev": 3.358, "hse06_gap_ev": 4.266, "relaxation": {"converged": true, "steps": 5, "energy_change_ev": -0.089, "largest_force_left_ev_per_angstrom": 0.031}, "structure_from_the_learned_potential": {"cubic_cell_side_angstrom": 9.881, "positions_angstrom": {"Al": [[2.904, 0.871, 3.779], [6.652, 1.602, 3.031], [7.928, 4.71, 9.474], [3.449, 8.754, 6.126], [6.106, 9.113, 8.176], [2.722, 8.283, 0.107], [0.478, 3.949, 1.526], [5.931, 3.716, 5.046], [0.256, 8.97, 2.978], [8.581, 6.363, 2.204], [6.308, 1.38, 9.752], [1.631, 3.74, 4.593], [3.939, 7.782, 2.945], [4.637, 3.139, 1.996], [1.776, 6.21, 2.429]], "N": [[3.149, 4.282, 5.462], [3.974, 6.94, 9.328], [3.592, 6.961, 6.452], [3.258, 2.013, 2.37], [8.356, 3.544, 8.019], [4.519, 0.011, 7.278], [9.743, 1.085, 7.047], [0.734, 2.2, 1.113], [0.411, 3.651, 5.989], [8.192, 1.565, 9.784], [5.554, 5.49, 5.149], [6.24, 0.882, 4.966], [2.595, 2.232, 7.48], [6.332, 9.525, 2.712], [6.92, 0.913, 7.73], [2.753, 0.289, 9.835], [4.037, 9.134, 4.29]], "O": [[2.675, 7.645, 1.766], [7.787, 6.041, 3.682], [7.0, 7.679, 7.921], [9.099, 6.128, 8.737], [1.222, 4.544, 3.066], [5.271, 7.289, 1.719], [4.756, 1.954, 9.038], [8.77, 4.79, 1.217], [0.26, 7.153, 2.704], [9.754, 9.264, 4.659], [5.593, 3.077, 3.505], [6.372, 5.439, 9.76], [5.951, 2.12, 1.39], [9.452, 8.166, 7.031], [7.755, 7.513, 1.211], [6.071, 9.347, 0.063], [4.09, 4.649, 7.919], [1.85, 9.376, 6.351], [1.767, 5.721, 8.04], [3.208, 6.372, 3.774], [1.258, 5.427, 0.727], [1.762, 0.058, 2.641], [8.112, 5.947, 6.293], [6.526, 7.988, 5.071], [5.102, 2.749, 6.41], [9.29, 9.68, 1.663], [7.6, 3.531, 5.394], [1.858, 1.886, 4.917], [4.304, 4.78, 1.383], [1.134, 7.81, 9.456], [8.326, 2.006, 2.642]], "Si": [[3.639, 3.485, 6.891], [0.859, 6.272, 9.23], [8.404, 7.083, 7.516], [1.128, 2.143, 6.507], [2.14, 1.225, 1.354], [3.881, 5.809, 5.218], [4.977, 5.975, 0.505], [3.384, 6.142, 7.933], [6.512, 8.482, 1.427], [6.943, 6.398, 4.975], [8.42, 1.762, 8.116], [0.234, 9.425, 6.225], [9.083, 1.369, 1.335], [8.702, 4.033, 6.416], [5.844, 9.295, 4.297], [5.744, 1.183, 6.525], [3.513, 1.085, 8.494]]}}, "structure_relaxed_by_dft": {"cubic_cell_side_angstrom": 9.881, "positions_angstrom": {"Al": [[2.908, 0.864, 3.768], [6.669, 1.628, 3.009], [7.919, 4.679, 9.48], [3.456, 8.736, 6.117], [6.113, 9.102, 8.189], [2.711, 8.296, 0.117], [0.475, 3.942, 1.525], [5.95, 3.709, 5.033], [0.229, 8.987, 2.983], [8.582, 6.362, 2.195], [6.303, 1.396, 9.741], [1.633, 3.721, 4.579], [3.937, 7.79, 2.948], [4.643, 3.142, 1.998], [1.767, 6.216, 2.432]], "N": [[3.16, 4.266, 5.451], [3.958, 6.944, 9.33], [3.604, 6.945, 6.453], [3.256, 2.017, 2.371], [8.357, 3.535, 8.015], [4.51, 9.88, 7.288], [9.753, 1.086, 7.059], [0.732, 2.192, 1.129], [0.414, 3.651, 5.981], [8.182, 1.562, 9.794], [5.56, 5.482, 5.124], [6.237, 0.9, 4.974], [2.598, 2.229, 7.482], [6.368, 9.547, 2.71], [6.913, 0.907, 7.738], [2.753, 0.286, 9.84], [4.048, 9.131, 4.292]], "O": [[2.675, 7.645, 1.772], [7.797, 6.062, 3.684], [6.977, 7.651, 7.898], [9.096, 6.128, 8.732], [1.224, 4.551, 3.06], [5.272, 7.298, 1.726], [4.745, 1.976, 9.036], [8.757, 4.781, 1.218], [0.255, 7.164, 2.707], [9.735, 9.288, 4.667], [5.596, 3.067, 3.507], [6.362, 5.418, 9.764], [5.953, 2.131, 1.38], [9.423, 8.18, 7.035], [7.75, 7.51, 1.207], [6.08, 9.355, 0.07], [4.097, 4.646, 7.922], [1.844, 9.324, 6.353], [1.772, 5.727, 8.039], [3.22, 6.37, 3.774], [1.245, 5.433, 0.721], [1.756, 0.054, 2.64], [8.123, 5.933, 6.294], [6.518, 7.98, 5.051], [5.118, 2.754, 6.417], [9.267, 9.689, 1.67], [7.626, 3.546, 5.37], [1.853, 1.868, 4.928], [4.304, 4.793, 1.383], [1.125, 7.825, 9.46], [8.337, 2.033, 2.638]], "Si": [[3.648, 3.476, 6.896], [0.86, 6.29, 9.228], [8.396, 7.077, 7.512], [1.128, 2.147, 6.51], [2.134, 1.216, 1.365], [3.888, 5.795, 5.215], [4.976, 5.986, 0.511], [3.389, 6.132, 7.936], [6.517, 8.491, 1.436], [6.94, 6.402, 4.964], [8.429, 1.738, 8.128], [0.232, 9.425, 6.229], [9.075, 1.375, 1.341], [8.708, 4.039, 6.412], [5.866, 9.316, 4.293], [5.74, 1.175, 6.533], [3.519, 1.084, 8.503]]}}, "run_times": ["a learned potential's quench at 7 K/ps in LAMMPS, 4 melts to a run, 4 runs (400 atoms): 4,564 to 4,688 s each on 4 vCPUs (AMD EPYC).", "a learned potential's quench of 6 small cells in LAMMPS (80 atoms): 306 s on 4 vCPUs (AMD EPYC).", "r²SCAN relaxation, 6 runs (80 atoms): 15 to 77 s each on 16 vCPUs (AMD EPYC, Intel Xeon).", "r²SCAN single point, 6 runs (80 atoms): 5 to 12 s each on 16 vCPUs (AMD EPYC, Intel Xeon).", "HSE06 single point, 6 runs (80 atoms): 11 to 23 s each on 16 vCPUs (AMD EPYC, Intel Xeon)."]}